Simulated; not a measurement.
{"film": "amorphous In–Ga oxide (In:Ga = 1:2)", "defect": "an added N₂ molecule", "series": "N₂ molecules in amorphous In–Ga oxide (In:Ga = 1:2), from site to site", "method": "Plane-wave PAW DFT in our DFT code, at the one k-point (¼, ¼, ¼) and at the film's own fixed lattice. r²SCAN found the structures, with the middle of a smooth cutoff at 330 eV in the searches and then at 540 eV. HSE06, DD-PBE0 and HISS are single points at those structures, at 510 eV. DD-PBE0 has 1/ε∞ = 0.284 of exact exchange, by the film's calculated ε∞, and HISS is a double range-separated hybrid. An even number of electrons was relaxed without spin, and then tested for a lower magnetic state in r²SCAN, but not in the hybrids. \"HSE06, relaxed\" is no single point, but has each structure converged again in HSE06. At each charge DFT relaxed starting structures about the site. Where a first round of those gave a form of the wanted sort, with an even number of electrons, a learned potential proposed more. The lowest form of that sort was taken, which needn't be the lowest in the cell. Where hops were searched, it then settled, step by step, into any lower minimum that it reaches with its charge kept, either over less than 0.2 eV or, if that minimum is no hop away, by a way no higher than its lowest hop. The film wasn't annealed about it. Only whole, neutral N₂ was searched. The first starts lay within about 3.5 Å of the chosen O, and were followed wherever they relaxed to. No dispersion correction was added, which would lower a molecule's energy in the film. Its turning and rattling are treated as harmonic vibrations, which is crude in a wide void. A hop moves the defect by over 1.5 Å, or changes which anions are bonded to each other. It keeps its charge all the way, and in r²SCAN has a barrier back of at least 0.15 eV. Ways on which the charge leaves for a band weren't aimed at, and don't count. A hop may only cross the void that it's in, and leaving that can take several times as much, so the lowest doesn't show how mobile it is. It starts beside its cell's widest void, so the barriers to leaving that are probably higher than those between narrower places. A hop's barrier is r²SCAN's highest saddle over the start, with no zero-point energy or correction for images. Where it has several, those within 0.1 eV of that one were tested too, and some lower ones, as where its prefactor is large. Its rate adds the waiting time over any of them that lengthens the wait by a quarter or more in some method. An untested one may still be the slowest. A rate is along that one way, and counts no time in any minimum but the start. A hop's end may fall further. A single hop may be undone, so these aren't the activation energies of diffusion. Climbing-image nudged elastic bands (NEBs) ran towards the likeliest neighbouring minima. A saddle was sought at each hump, and any that converged was relaxed down both sides, until saddles, or NEBs with no hump, joined the two ends, or a few rounds had run. The lowest hops found are given, with each sort of end in turn. Rates are from harmonic transition-state theory with quantum modes and no thermal expansion, times Skodje and Truhlar's tunnelling factor for a parabolic barrier. A prefactor is one saddle's rate divided by exp(−barrier/kT), so it includes the zero-point energy, which the barrier leaves out. Every method's rate has r²SCAN's prefactor, in which any other mode within 15 cm⁻¹ of zero counts as 15. The modes are the whole cell's, at the lower cutoff. Structures and charges are r²SCAN's. A way that was still unjoined after a few rounds of NEBs was dropped, unless those put it under every joined hop, in which case more were run. In, Ga and Zn count as bonded to O, F or N within 2.65, 2.35 and 2.5 Å, and to Cl within 0.35 more. Two anions are bonded within 2.1 Å, or 2.3 with Cl. A metal's count of O leaves out an added O₂. Its bond to O is broken or made if it passes that length by 0.15 Å on both sides.", "film's_making": "The film is modelled by 8 cubic, periodic and stoichiometric cells of 180 atoms, with no surface and no hydrogen of their own. A learned potential cooled each from a melt, at 10 K/ps from 1,900 to 700 K, at no pressure. r²SCAN relaxed the cells to zero pressure, though a cube keeps a shear stress of about 1 GPa, and aged them: it put a vacancy (neutral, and +2) or a proton at each O, or a hydride beside each metal atom, relaxed, undid that and relaxed again, and kept any form that was over 0.04 eV lower with no O–O or metal–metal bond. A wider search can still find lower ones. A sputtered or ALD film isn't made so, and its structure may differ.", "known_errors": "At 14 sites of seven such defects in two compositions, r²SCAN's search was repeated with about twice the starts and paths. Two, of F and Cl in an O's place, found lower starts and hadn't ended. Of the others' 14 lowest barriers, eight stayed within 0.05 eV, and six fell, by 3 to 23%, so a lower hop is often missed. Converged again in cells four times as large, in r²SCAN at the lower cutoff, 13 barriers moved by 0.06 eV (root mean square; 4% of their mean), and one of them by about 20%. Another, which moves 26 atoms, didn't converge there. At the same structures, 94 r²SCAN barriers, none of them O₂'s, differed in VASP by 0.05 eV (root mean square; 4% of their mean), and the oxide ion's by 9%. Against the RPA at the same structures, 131 barriers of F, Cl, N₂ and the oxide ion differed by 8% in r²SCAN, 4% in HSE06, 5% in DD-PBE0 and 14% in HISS (root mean squares, over their mean of 1.3 eV). These defects' prefactors weren't tested, and nor was the harmonic approximation.", "lab_check": "We know of no measured barrier or rate that is surely this defect's, so these values are unchecked.", "cell": {"atoms": "In24 Ga48 O108", "side_Å": 13.11, "film's_density_g/cm³": 5.82}, "site": "cell 7, site 155, an O that was chosen beside its cell's widest void", "charges": [{"charge": "0", "start": {"it_is": "an N₂ molecule", "bonds": ["N–N at 1.096 Å"], "its_anions": [{"atom": "N", "its_metals_(and_how_many_O_each_has)": "none", "Bader_charge_e": -0.04}, {"atom": "N", "its_metals_(and_how_many_O_each_has)": "none", "Bader_charge_e": -0.06}]}, "search": "12 relaxations at neighbouring places, 7 NEBs and 9 saddles, some of which may be the same", "hops": [{"hop": "N₂ moves to another place", "its_move_Å": 4.05, "saddles_on_the_way": 1, "film's_change": {"furthest_move": "N by 4.38 Å", "move_over_0.5_Å": "2 N and 3 O", "bonds_broken": "1 Ga–O"}, "saddle": {"its_unstable_mode_moves_most": "N", "bonds": ["N–N at 1.100 Å"], "its_anions": [{"atom": "N", "its_metals_(and_how_many_O_each_has)": "none", "Bader_charge_e": 0.0}, {"atom": "N", "its_metals_(and_how_many_O_each_has)": "none", "Bader_charge_e": -0.1}], "atoms_within_3.5_Å_of_the_moving_N_xyz": "N 0.00 0.00 0.00; N 0.63 0.80 -0.42; Ga 0.06 0.53 2.46; Ga -0.99 0.44 -2.32; O 0.48 -0.62 -2.55; O 1.95 -0.32 1.83; O 0.52 2.14 1.55; Ga 1.24 -2.04 1.52; O -0.23 -1.39 2.48; O -1.74 1.96 -1.20; Ga 1.89 -1.36 -1.71; O -1.74 1.06 2.08; O 1.37 -2.62 -0.29; In -1.43 2.77 0.79; O 3.22 -0.40 -0.82", "imaginary_wavenumber_cm⁻¹": 75}, "end": {"it_is": "an N₂ molecule", "bonds": ["N–N at 1.094 Å"], "its_anions": [{"atom": "N", "its_metals_(and_how_many_O_each_has)": "none", "Bader_charge_e": 0.03}, {"atom": "N", "its_metals_(and_how_many_O_each_has)": "none", "Bader_charge_e": -0.12}]}, "end_over_the_start_eV": {"r²SCAN": 0.09, "HSE06": 0.06, "DD-PBE0": 0.06, "HISS": 0.02, "HSE06, relaxed": 0.06}, "barrier_eV": {"r²SCAN": 1.04, "HSE06": 1.06, "DD-PBE0": 1.06, "HISS": 1.09, "HSE06, relaxed": 1.06}, "barrier's_range_across_methods": {"eV": 0.05, "percent_of_their_mean": 4}, "zero-point_change_eV": -0.02, "rates": {"100 °C": {"prefactor_THz": 16.0, "log10_of_the_rate_per_second": {"r²SCAN": -0.9, "HSE06": -1.1, "DD-PBE0": -1.2, "HISS": -1.5, "HSE06, relaxed": -1.1}, "range_in_decades": 0.6}, "250 °C": {"prefactor_THz": 16.0, "log10_of_the_rate_per_second": {"r²SCAN": 3.1, "HSE06": 3.0, "DD-PBE0": 2.9, "HISS": 2.7, "HSE06, relaxed": 3.0}, "range_in_decades": 0.5}, "400 °C": {"prefactor_THz": 16.0, "log10_of_the_rate_per_second": {"r²SCAN": 5.4, "HSE06": 5.3, "DD-PBE0": 5.2, "HISS": 5.0, "HSE06, relaxed": 5.3}, "range_in_decades": 0.4}}}], "barriers_of_the_other_hops_that_were_found,_in_r²SCAN_at_the_lower_cutoff_eV": [1.89, 3.68]}], "note_on_the_runs": "A run of rough relaxations has up to four, with the time of all and the steps of the longest.", "run_times": ["rough r²SCAN relaxations of a search, in our DFT code, 3 runs (182 atoms): 657 to 821 s each on 4 vCPUs (AMD EPYC, Intel Xeon).", "rough r²SCAN bands, with their saddles and descents, in our DFT code, 7 runs (182 atoms): 2,327 to 6,262 s each on 4 vCPUs (AMD EPYC, AMD EPYC 9755, Intel Xeon).", "r²SCAN saddle search and single point, in our DFT code (182 atoms): 288 s on 8 vCPUs (AMD EPYC).", "single points in HSE06, DD-PBE0, HISS, with the search for lower states, in our DFT code, 2 runs (182 atoms): 1,352 to 1,356 s each on 16 vCPUs (AMD EPYC 9755, Intel Xeon 6975P-C).", "HSE06 saddle search and single point, in our DFT code (182 atoms): 1,429 s on 16 vCPUs (AMD EPYC 9755).", "r²SCAN relaxation and single point, in our DFT code (182 atoms): 481 s on 8 vCPUs (Intel Xeon).", "HSE06 relaxation and single point, in our DFT code (182 atoms): 1,349 s on 16 vCPUs (Intel Xeon Platinum 8488C).", "the whole cell's rough r²SCAN force constants, by finite differences, in our DFT code, 2 runs (182 atoms): 22,911 to 24,687 s each on 4 vCPUs (Intel Xeon)."]}